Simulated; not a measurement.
{"material": "P4/mmm MnPt(001) on F-43m InP(110)", "family": "metals on semiconductors and insulators", "design": {"substrate": "InP", "film": "MnPt", "fit": 1}, "method": "One abrupt interface between two stoichiometric slabs in vacuum, at 0 K, with the film strained to the substrate. Indices are on the axes of each space group's standard setting. Each crystal was relaxed beforehand in r²SCAN+rVV10 in VASP. The learned potential PET-MAD ranked its faces and endings, and with D3 chose the arrangement, and but for magnetic metals and some other magnets set the film's thinning and inner displacements and each slab's far face, which DFT holds as they are. r²SCAN+rVV10 in our DFT code (PAW, 480 eV, dipole correction) relaxed up to 6 Å on each side of the interface, and the same atoms of each slab alone, for up to three pairs of endings. The values are those of the pair with the highest work of separation less the cost of its two cuts, which is the potential's less what the bare slabs gain in DFT. Band edges are those of the unstrained bulk crystals in HSE06, plus any spin–orbit shift from r²SCAN in VASP, lined up by the atoms' potentials in each slab's middle, and followed to the interface along any field there.", "check_against_measurements": {"summary": "The barriers were compared with published measurements on 249 pairs, whatever face was measured and with a pair's two barriers related by its measured gap, and were 0.45 eV off for electrons and 0.53 for holes (root mean square), with the largest misses on wide gaps. Their differences between two substrates under one metal beat predicting none, though for electrons only narrowly without the gaps of over 5 eV, but those between two metals on one substrate didn't: they were 0.44 eV off against 0.38, though 70% of those measured at 0.2 eV or more had the right sign. The works were compared with those of 62 pairs, mostly from liquid drops on ceramics or glass and then raised by 28% (the median by which the solid metals' calculated surface energies exceed their liquids' measured surface tensions), and were 0.76 J/m² too high on average, most of all on nitrides, SiC and diamond, and their differences were worse than predicting none (1.04 against 0.54 J/m²). The dipole is unchecked. Where two metals' barriers were calculated to differ by 0.65 eV or more, the measured difference was typically a third of that, so a ranking of metals is the calculation's, and may not hold in real contacts. The 25 electron barriers that were calculated at 0.6 eV or less, with 1.5 eV or more for holes, were 0.5 eV too low on average. About a fifth of the library was added after this comparison: most of its magnets, ordered alloys and semimetals, every crystal of over 24 atoms, and those with Pr, Nd or a noble gas. Eleven electron barriers with those metals, seven of them Cr's, were then 0.77 eV off, or 0.43 without Cr on BN, which was 2.2 eV too low. Three more were stopped unfinished.", "properties": {"electron barrier": {"bar": "missed, with an error in a change of substrate of 0.63 eV, against a bar of 0.40 and 1.31 for predicting no change", "least_change_taken_as_resolved": "0.65 eV"}, "hole barrier": {"bar": "missed, with an error in a change of substrate of 0.80 eV, against a bar of 0.40 and 1.71 for predicting no change", "least_change_taken_as_resolved": "0.8 eV"}}, "failed": {"a barrier's change between two metals on one substrate": "an error of 0.44 eV, against a bar of 0.40 and 0.38 for predicting no change", "work of separation": "an error in a change of 1.04 J/m², against a bar of 0.45 and 0.54 for predicting no change"}}, "known_limit": "Against measurements of liquid metals on crystals with a gap, this method's works of separation did worse than predicting no change. They are those of ideal, clean faces, and can be many times the measured ones, above all on diamond, SiC and nitrides. Our DFT code often warns that a k-mesh, which is shifted off Γ, lacks the crystal's symmetry. For 107 bulk crystals with that warning, the HSE06 gaps were within 0.1 eV of VASP's. Its effect on the slabs is untested.", "warnings": ["r²SCAN often makes a magnetic metal's moments too large, as it may MnPt's.", "Nothing tests how far the two crystals would react in time, or whether this interface could be grown. Other faces, endings or oxygen contents can give very different values."], "substrate": {"formula": "InP", "space_group": "F-43m", "lattice_lengths_A": [5.886, 5.886, 5.886], "face": "(110)", "cells_in_the_ending": 1, "outer_planes_before_relaxing": "InP, InP at 2.1 Å", "on_the_relaxed_bare_face": "each element's outermost atom lies at a depth of 0.0 Å for P and 0.7 Å for In", "hse06_gap_eV": 1.38, "r2scan_rvv10_gap_without_spin_orbit_coupling_eV": 1.06, "spin_orbit_coupling_included": true, "bare_ionisation_energy_eV": 5.61, "bare_electron_affinity_eV": 4.23}, "film": {"formula": "MnPt", "space_group": "P4/mmm", "lattice_lengths_A": [2.826, 2.826, 3.649], "face": "(001)", "cells_in_the_ending": 1, "outer_planes_before_relaxing": "Pt₂, Mn₂ at 1.8 Å", "on_the_relaxed_bare_face": "each element's outermost atom lies at a depth of 0.0 Å for Pt and 1.7 Å for Mn", "note": "The lattice lengths are the unstrained crystal's, and the bare levels the strained film's.", "bare_work_function_eV": 5.16}, "fit": "3 cells of MnPt(001) on 2 of InP(110), with [110] along [1-10], in 49.0 Å² and 92 atoms; the film is strained by +4.2% and −1.8% in the plane and −1.3% along its normal", "values": {"electron_barrier_eV": 0.24, "hole_barrier_eV": 1.15, "work_of_separation_J_per_m2": 2.31, "shortest_distance_across_A": 2.37, "interface_dipole_eV": 0.69}, "standard_errors": {}, "definitions": {"electron_barrier_eV": "The substrate's conduction edge less the Fermi level.", "hole_barrier_eV": "The Fermi level less the substrate's valence edge.", "work_of_separation_J_per_m2": "The energy to part the interface into two relaxed slabs, with the film still strained.", "shortest_distance_across_A": "The shortest distance between an atom of the substrate and one of the film.", "interface_dipole_eV": "How far joining raises the film's levels against the substrate's, from where a common vacuum level puts them."}, "search": ["the learned potential PET-MAD, with D3's dispersion, relaxed 32 placings of 2 pairs of endings, and has a work of separation of 2.01 J/m² for this one", "InP ends, before relaxing and in one cell of its face, in InP, InP at 2.1 Å", "MnPt ends, before relaxing and in one cell of its face, in Pt₂, Mn₂ at 1.8 Å", "the potential has no spin, and was given V in place of Mn", "in the search, magnetic MnPt kept its bulk's structure throughout"], "other_endings": ["in the same DFT with MnPt ending in Mn₂, Pt₂ at 1.8 Å, which ranks 0.69 J/m² behind: electron barrier 0.18 eV, hole barrier 1.20 eV, dipole −0.05 eV and work of separation 1.75 J/m², with a bare work function of 4.36 eV for MnPt and Mn–P nearest across (its joined cell's furthest atom, of P, moved 1.10 Å; less sure, for charge in r²SCAN's own bands)"], "bonding": "shortest distance across 2.37 Å (Pt–P, the film's atom first); contacts within 1.17 times their covalent radii and 0.7 Å of both atoms' shortest: Pt–P 16.3 per nm² at 2.37–2.61 Å, Pt–In 16.3 per nm² at 2.68–2.85 Å", "magnetism": ["bulk MnPt is antiferromagnetic, with 4.0 µB on Mn, which came lowest from 6 collinear starts in VASP's r²SCAN before it was relaxed, by 72 meV for each magnetic atom; longer and non-collinear orders weren't tried, and the real crystal's may differ", "in our DFT code's spheres, which differ from VASP's, its magnetic atoms nearest the interface have 4.0 µB on Mn, against 3.9 µB on Mn at the bare face; inside the slab they have 4.0 µB on Mn", "MnPt's cells are counted as magnetic ones, and its slab's moments needn't cancel", "with spins started as in the bulk, the joined cell has 0.0 µB, and its parts 0.0"], "moments_of_the_structures_atoms_bohr_magnetons": [0.0, 0.0, 0.0, 0.0, 0.0, 0.0, 0.0, 0.0, 0.0, 0.0, 0.0, -0.0, 0.0, 0.0, 0.0, 0.0, 0.0, 0.0, 0.01, 0.01, -0.01, 0.03, -0.0, -0.0, -0.0, -0.0, -0.0, -0.0, -0.0, -0.0, -0.0, -0.0, -0.0, 0.0, -0.0, -0.0, -0.0, -0.0, -0.0, -0.0, -0.01, -0.01, 0.01, -0.03, 4.27, -4.27, -0.03, 0.03, 4.03, -4.03, -0.04, 0.04, 4.04, -4.04, -0.04, 0.04, 4.02, -4.02, 0.05, -0.02, 4.27, -4.27, -0.03, 0.03, 4.03, -4.03, -0.04, 0.04, 4.03, -4.04, -0.04, 0.04, 4.0, -4.02, -0.1, -0.05, 4.27, -4.27, -0.03, 0.03, 4.03, -4.03, -0.04, 0.04, 4.04, -4.03, -0.04, 0.04, 4.02, -4.0, 0.02, 0.1], "structure": {"cell_A": [[4.162, 0.0, 0.0], [0.0, 11.772, 0.0], [0.0, 0.0, 50.4]], "symbols": "In P In P In P In P In P In P In P In P In P In P In P In P In P In P In P In P In P In P In P In P In P In P Mn Mn Pt Pt Mn Mn Pt Pt Mn Mn Pt Pt Mn Mn Pt Pt Mn Mn Pt Pt Mn Mn Pt Pt Mn Mn Pt Pt Mn Mn Pt Pt Mn Mn Pt Pt Mn Mn Pt Pt Mn Mn Pt Pt Mn Mn Pt Pt", "substrate_atoms": 44, "positions_from_the_learned_potential_A": [[4.16, 11.35, 8.11], [2.08, 4.23, 7.45], [2.08, 2.93, 9.67], [0.0, 1.47, 9.77], [0.0, 11.75, 11.86], [2.08, 4.38, 11.8], [2.08, 2.94, 13.91], [0.0, 1.47, 13.91], [0.0, 0.0, 15.99], [2.08, 4.41, 15.99], [2.08, 2.94, 18.07], [0.0, 1.47, 18.07], [0.0, 0.0, 20.15], [2.08, 4.41, 20.15], [2.08, 2.94, 22.23], [0.0, 1.47, 22.23], [4.12, 11.76, 24.28], [2.11, 4.42, 24.33], [2.07, 3.0, 26.45], [0.02, 1.46, 26.33], [0.86, 0.26, 28.4], [1.25, 4.01, 28.77], [4.16, 5.47, 8.11], [2.08, 10.12, 7.45], [2.08, 8.82, 9.67], [0.0, 7.35, 9.77], [0.0, 5.87, 11.86], [2.08, 10.27, 11.8], [2.08, 8.83, 13.91], [0.0, 7.36, 13.91], [0.0, 5.89, 15.99], [2.08, 10.3, 15.99], [2.08, 8.83, 18.07], [0.0, 7.36, 18.07], [0.0, 5.89, 20.15], [2.08, 10.3, 20.15], [2.08, 8.83, 22.23], [0.0, 7.36, 22.23], [0.03, 5.88, 24.28], [2.04, 10.3, 24.33], [2.07, 8.89, 26.45], [4.12, 7.35, 26.34], [3.27, 6.14, 28.4], [2.87, 9.9, 28.78], [3.1, 2.17, 42.95], [1.02, 0.2, 42.95], [1.02, 2.17, 41.15], [3.1, 0.2, 41.15], [3.1, 2.17, 39.35], [1.02, 0.2, 39.35], [1.02, 2.17, 37.55], [3.1, 0.2, 37.55], [3.1, 2.17, 35.75], [1.02, 0.2, 35.75], [1.02, 2.17, 33.95], [3.1, 0.2, 33.95], [3.1, 2.17, 32.15], [1.02, 0.2, 32.15], [1.02, 2.17, 30.35], [3.1, 0.2, 30.35], [3.1, 10.01, 42.95], [1.02, 8.05, 42.95], [1.02, 10.01, 41.15], [3.1, 8.05, 41.15], [3.1, 10.01, 39.35], [1.02, 8.05, 39.35], [1.02, 10.01, 37.55], [3.1, 8.05, 37.55], [3.1, 10.01, 35.75], [1.02, 8.05, 35.75], [1.02, 10.01, 33.95], [3.1, 8.05, 33.95], [3.1, 10.01, 32.15], [1.02, 8.05, 32.15], [1.02, 10.01, 30.35], [3.1, 8.05, 30.35], [3.1, 6.09, 42.95], [1.02, 4.13, 42.95], [1.02, 6.09, 41.15], [3.1, 4.13, 41.15], [3.1, 6.09, 39.35], [1.02, 4.13, 39.35], [1.02, 6.09, 37.55], [3.1, 4.13, 37.55], [3.1, 6.09, 35.75], [1.02, 4.13, 35.75], [1.02, 6.09, 33.95], [3.1, 4.13, 33.95], [3.1, 6.09, 32.15], [1.02, 4.13, 32.15], [1.02, 6.09, 30.35], [3.1, 4.13, 30.35]], "relaxed_positions_A": [[4.16, 11.35, 8.11], [2.08, 4.23, 7.45], [2.08, 2.93, 9.67], [0.0, 1.47, 9.77], [0.0, 11.75, 11.86], [2.08, 4.38, 11.8], [2.08, 2.94, 13.91], [0.0, 1.47, 13.91], [0.0, 0.0, 15.99], [2.08, 4.41, 15.99], [2.08, 2.94, 18.07], [0.0, 1.47, 18.07], [0.0, 0.0, 20.15], [2.08, 4.41, 20.15], [2.08, 2.94, 22.23], [0.0, 1.47, 22.23], [4.13, 11.78, 24.3], [2.1, 4.43, 24.33], [2.05, 3.07, 26.51], [0.0, 1.5, 26.36], [0.87, 0.32, 28.42], [1.16, 3.99, 28.86], [4.16, 5.47, 8.11], [2.08, 10.12, 7.45], [2.08, 8.82, 9.67], [0.0, 7.35, 9.77], [0.0, 5.87, 11.86], [2.08, 10.27, 11.8], [2.08, 8.83, 13.91], [0.0, 7.36, 13.91], [0.0, 5.89, 15.99], [2.08, 10.3, 15.99], [2.08, 8.83, 18.07], [0.0, 7.36, 18.07], [0.0, 5.89, 20.15], [2.08, 10.3, 20.15], [2.08, 8.83, 22.23], [0.0, 7.36, 22.23], [0.02, 5.9, 24.31], [2.05, 10.31, 24.33], [2.1, 8.96, 26.51], [4.14, 7.38, 26.37], [3.25, 6.2, 28.42], [2.97, 9.88, 28.86], [3.1, 2.14, 42.94], [1.02, 0.18, 42.94], [1.02, 2.14, 41.14], [3.1, 0.18, 41.14], [3.1, 2.14, 39.34], [1.02, 0.18, 39.34], [1.02, 2.14, 37.54], [3.1, 0.18, 37.54], [3.1, 2.14, 35.74], [1.02, 0.18, 35.74], [1.02, 2.14, 33.93], [3.09, 0.18, 33.94], [3.1, 2.13, 32.11], [0.98, 0.17, 32.12], [1.01, 2.17, 30.36], [3.03, 0.16, 30.27], [3.1, 9.99, 42.94], [1.02, 8.03, 42.94], [1.02, 9.99, 41.14], [3.1, 8.03, 41.14], [3.1, 9.99, 39.34], [1.02, 8.03, 39.34], [1.02, 9.99, 37.54], [3.1, 8.03, 37.54], [3.1, 9.99, 35.74], [1.02, 8.03, 35.74], [1.01, 9.98, 33.94], [3.1, 8.03, 33.93], [3.07, 10.0, 32.15], [1.02, 8.01, 32.11], [0.99, 9.98, 30.27], [3.11, 8.05, 30.36], [3.1, 6.06, 42.94], [1.02, 4.1, 42.94], [1.02, 6.06, 41.14], [3.1, 4.1, 41.14], [3.1, 6.06, 39.34], [1.02, 4.1, 39.34], [1.02, 6.06, 37.54], [3.1, 4.1, 37.54], [3.1, 6.06, 35.74], [1.02, 4.1, 35.74], [1.03, 6.07, 33.94], [3.11, 4.1, 33.94], [3.14, 6.06, 32.12], [1.05, 4.12, 32.16], [1.09, 6.04, 30.27], [3.14, 4.09, 30.28]], "largest_force_eV_per_A": 0.067}, "run_times": ["structure search with the learned potential PET-MAD and D3 (92 atoms): 134 s on 16 vCPUs (AMD EPYC).", "r²SCAN+rVV10 potentials and edges of a bulk crystal in our DFT code (2 atoms): 13 s on 16 vCPUs (Intel Xeon).", "HSE06 band edges of a bulk crystal in our DFT code (2 atoms): 19 s on 16 vCPUs (Intel Xeon).", "r²SCAN+rVV10 relaxation of a slab in our DFT code, 5 runs (44 to 92 atoms): 50 to 839 s each on 16 vCPUs (AMD EPYC).", "r²SCAN+rVV10 single point of a slab in our DFT code, 2 runs (92 atoms): 214 to 253 s each on 60 vCPUs (AMD EPYC).", "r²SCAN+rVV10 single point of a slab in our DFT code, 3 runs (44 to 48 atoms): 36 to 111 s each on 16 vCPUs (AMD EPYC, Intel Xeon)."]}